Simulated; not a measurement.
{"material": "P6₃/mmc Hf₂S(0001) on P6₃/mmc WSe₂(0001)", "family": "metals on semiconductors and insulators", "design": {"substrate": "WSe2", "film": "Hf2S", "fit": 1}, "method": "One abrupt interface between two stoichiometric slabs in vacuum, at 0 K, with the film strained to the substrate. Indices are on the axes of each space group's standard setting. Each crystal was relaxed beforehand in r²SCAN+rVV10 in VASP. The learned potential PET-MAD ranked its faces and endings, and with D3 chose the arrangement, and but for magnetic metals and some other magnets set the film's thinning and inner displacements and each slab's far face, which DFT holds as they are. r²SCAN+rVV10 in our DFT code (PAW, 480 eV, dipole correction) relaxed up to 6 Å on each side of the interface, and the same atoms of each slab alone, for up to three pairs of endings. The values are those of the pair with the highest work of separation less the cost of its two cuts, which is the potential's less what the bare slabs gain in DFT. Band edges are those of the unstrained bulk crystals in HSE06, plus any spin–orbit shift from r²SCAN in VASP, lined up by the atoms' potentials in each slab's middle, and followed to the interface along any field there.", "check_against_measurements": {"summary": "The barriers were compared with published measurements on 249 pairs, whatever face was measured and with a pair's two barriers related by its measured gap, and were 0.45 eV off for electrons and 0.53 for holes (root mean square), with the largest misses on wide gaps. Their differences between two substrates under one metal beat predicting none, though for electrons only narrowly without the gaps of over 5 eV, but those between two metals on one substrate didn't: they were 0.44 eV off against 0.38, though 70% of those measured at 0.2 eV or more had the right sign. The works were compared with those of 62 pairs, mostly from liquid drops on ceramics or glass and then raised by 28% (the median by which the solid metals' calculated surface energies exceed their liquids' measured surface tensions), and were 0.76 J/m² too high on average, most of all on nitrides, SiC and diamond, and their differences were worse than predicting none (1.04 against 0.54 J/m²). The dipole is unchecked. Where two metals' barriers were calculated to differ by 0.65 eV or more, the measured difference was typically a third of that, so a ranking of metals is the calculation's, and may not hold in real contacts. The 25 electron barriers that were calculated at 0.6 eV or less, with 1.5 eV or more for holes, were 0.5 eV too low on average. About a fifth of the library was added after this comparison: most of its magnets, ordered alloys and semimetals, every crystal of over 24 atoms, and those with Pr, Nd or a noble gas. Eleven electron barriers with those metals, seven of them Cr's, were then 0.77 eV off, or 0.43 without Cr on BN, which was 2.2 eV too low. Three more were stopped unfinished.", "properties": {"electron barrier": {"bar": "missed, with an error in a change of substrate of 0.63 eV, against a bar of 0.40 and 1.31 for predicting no change", "least_change_taken_as_resolved": "0.65 eV"}, "hole barrier": {"bar": "missed, with an error in a change of substrate of 0.80 eV, against a bar of 0.40 and 1.71 for predicting no change", "least_change_taken_as_resolved": "0.8 eV"}}, "failed": {"a barrier's change between two metals on one substrate": "an error of 0.44 eV, against a bar of 0.40 and 0.38 for predicting no change", "work of separation": "an error in a change of 1.04 J/m², against a bar of 0.45 and 0.54 for predicting no change"}}, "known_limit": "Against measurements of liquid metals on crystals with a gap, this method's works of separation did worse than predicting no change. They are those of ideal, clean faces, and can be many times the measured ones, above all on diamond, SiC and nitrides.", "warnings": ["Nothing tests how far the two crystals would react in time, or whether this interface could be grown. Other faces, endings or oxygen contents can give very different values."], "substrate": {"formula": "WSe2", "space_group": "P6_3/mmc", "lattice_lengths_A": [3.299, 3.299, 13.083], "face": "(0001)", "cells_in_the_ending": 1, "outer_planes_before_relaxing": "Se, W at 1.7 Å", "on_the_relaxed_bare_face": "each element's outermost atom lies at a depth of 0.0 Å for Se and 1.7 Å for W", "hse06_gap_eV": 1.42, "r2scan_rvv10_gap_without_spin_orbit_coupling_eV": 1.12, "spin_orbit_coupling_included": true, "bare_ionisation_energy_eV": 5.12, "bare_electron_affinity_eV": 3.7}, "film": {"formula": "Hf2S", "space_group": "P6_3/mmc", "lattice_lengths_A": [3.366, 3.366, 11.71], "face": "(0001)", "cells_in_the_ending": 1, "outer_planes_before_relaxing": "Hf, Hf at 2.3 Å", "on_the_relaxed_bare_face": "each element's outermost atom lies at a depth of 0.0 Å for Hf and 4.1 Å for S", "note": "The lattice lengths are the unstrained crystal's, and the bare levels the strained film's.", "bare_work_function_eV": 4.56}, "fit": "1 cell of Hf₂S(0001) on 1 of WSe₂(0001), with [2-1-10] along [11-20], in 9.4 Å² and 18 atoms; the film is strained by −2.0% and −2.0% in the plane and +1.1% along its normal", "values": {"electron_barrier_eV": 0.52, "hole_barrier_eV": 0.9, "work_of_separation_J_per_m2": 1.81, "shortest_distance_across_A": 2.71, "interface_dipole_eV": 0.35}, "standard_errors": {}, "definitions": {"electron_barrier_eV": "The substrate's conduction edge less the Fermi level.", "hole_barrier_eV": "The Fermi level less the substrate's valence edge.", "work_of_separation_J_per_m2": "The energy to part the interface into two relaxed slabs, with the film still strained.", "shortest_distance_across_A": "The shortest distance between an atom of the substrate and one of the film.", "interface_dipole_eV": "How far joining raises the film's levels against the substrate's, from where a common vacuum level puts them."}, "search": ["the learned potential PET-MAD, with D3's dispersion, relaxed 32 placings of 2 pairs of endings, and has a work of separation of 2.39 J/m² for this one", "WSe₂ ends, before relaxing and in one cell of its face, in Se, W at 1.7 Å", "Hf₂S ends, before relaxing and in one cell of its face, in Hf, Hf at 2.3 Å"], "other_endings": [], "bonding": "shortest distance across 2.71 Å (Hf–Se, the film's atom first); contacts within 1.17 times their covalent radii and 0.7 Å of both atoms' shortest: Hf–Se 31.8 per nm² at 2.71 Å", "structure": {"cell_A": [[3.299, 0.0, 0.0], [-1.65, 2.857, 0.0], [0.0, 0.0, 48.0]], "symbols": "Se W Se Se W Se Se W Se Se W Se S Hf Hf S Hf Hf", "substrate_atoms": 12, "positions_from_the_learned_potential_A": [[1.66, 0.95, 6.56], [0.0, 1.9, 8.22], [1.65, 0.95, 9.88], [-0.0, 1.9, 13.2], [1.65, 0.95, 14.87], [-0.0, 1.9, 16.53], [1.65, 0.95, 19.74], [-0.0, 1.9, 21.41], [1.65, 0.95, 23.07], [-0.01, 1.9, 26.22], [1.63, 0.95, 27.87], [-0.01, 1.91, 29.63], [-0.03, 1.9, 41.44], [1.63, 0.95, 39.87], [3.28, 0.0, 37.45], [-0.02, 1.91, 35.64], [3.28, 0.0, 33.88], [1.63, 0.96, 31.53]], "relaxed_positions_A": [[1.66, 0.95, 6.56], [0.0, 1.9, 8.22], [1.65, 0.95, 9.88], [0.0, 1.9, 13.2], [1.65, 0.95, 14.87], [0.0, 1.9, 16.53], [1.65, 0.95, 19.74], [0.0, 1.9, 21.41], [1.65, 0.95, 23.07], [-0.01, 1.9, 26.23], [1.64, 0.95, 27.87], [-0.02, 1.91, 29.66], [-0.02, 1.9, 41.49], [1.63, 0.95, 39.92], [3.28, 0.0, 37.49], [-0.02, 1.91, 35.71], [3.28, 0.0, 33.94], [1.64, 0.95, 31.59]], "largest_force_eV_per_A": 0.009}, "run_times": ["structure search with the learned potential PET-MAD and D3 (18 atoms): 83 s on 16 vCPUs (AMD EPYC).", "r²SCAN+rVV10 potentials and edges of a bulk crystal in our DFT code (6 atoms): 6 s on 16 vCPUs (AMD EPYC).", "HSE06 band edges of a bulk crystal in our DFT code (6 atoms): 15 s on 16 vCPUs (AMD EPYC).", "r²SCAN+rVV10 relaxation of a slab in our DFT code, 3 runs (6 to 18 atoms): 14 to 44 s each on 16 vCPUs (AMD EPYC).", "r²SCAN+rVV10 single point of a slab in our DFT code, 3 runs (6 to 18 atoms): 16 to 38 s each on 16 vCPUs (AMD EPYC, Intel Xeon)."]}